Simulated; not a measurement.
{"material": "C2/c GdNbO₄(110) on F-43m CdTe(110)", "family": "junctions of semiconductors and insulators", "design": {"substrate": "CdTe", "film": "GdNbO4", "fit": 1}, "method": "One abrupt interface between two stoichiometric slabs in vacuum, at 0 K, with the film strained to the substrate. Indices are on the axes of each space group's standard setting. Each crystal was relaxed beforehand in r²SCAN+rVV10 in VASP. The learned potential PET-MAD ranked its faces and endings, and with D3 chose the arrangement, and but for magnetic metals and some other magnets set the film's thinning and inner displacements and each slab's far face, which DFT holds as they are. r²SCAN+rVV10 in our DFT code (PAW, 480 eV, dipole correction) relaxed up to 6 Å on each side of the interface, and the same atoms of each slab alone, for up to three pairs of endings. The values are those of the pair with the highest work of separation less the cost of its two cuts, which is the potential's less what the bare slabs gain in DFT. Band edges are those of the unstrained bulk crystals in HSE06, plus any spin–orbit shift from r²SCAN in VASP, lined up by the atoms' potentials in each slab's middle, and followed to the interface along any field there.", "check_against_measurements": {"summary": "The valence offsets were compared with published measurements on 103 pairs, whatever face was measured, and the conduction offsets on 40, many of them derived from measured gaps. They were 0.91 and 0.93 eV off (root mean square). Half of the valence offsets were within 0.38 eV, but 19 missed by over 1 eV, and the worst by 3.9 eV. Sorted afterwards, those with a face that is said to be made neutral by a partly filled plane, or with a warning of a field, did no better than predicting no change, and those with a gap of over 6 eV were about 1.2 eV off. The work and the dipole are unchecked. About a fifth of the library was added after this comparison: most of its magnets, ordered alloys and semimetals, every crystal of over 24 atoms, and those with Pr, Nd or a noble gas.", "properties": {"valence offset": {"bar": "missed, with a mean error in a change of 0.92 eV, against a bar of 0.35 and 1.76 for predicting no change", "least_change_taken_as_resolved": "0.95 eV"}, "conduction offset": {"bar": "missed, with a mean error in a change of 0.70 eV, against a bar of 0.35 and 1.42 for predicting no change", "least_change_taken_as_resolved": "0.95 eV"}}}, "known_limit": "Where our DFT code holds a lanthanide's 4f shell in the core, it uses pslibrary's PAW files with an added f projector. That projector was set by agreement with VASP, so a repeat in VASP isn't wholly independent. Our DFT code often warns that a k-mesh, which is shifted off Γ, lacks the crystal's symmetry. For 107 bulk crystals with that warning, the HSE06 gaps were within 0.1 eV of VASP's. Its effect on the slabs is untested.", "warnings": ["The 4f electrons of Gd are held in the core, as for a trivalent atom, by pslibrary's PAW files with an added f projector that was set by agreement with VASP.", "Nothing tests how far the two crystals would react in time, or whether this interface could be grown. Other faces, endings or oxygen contents can give very different values."], "substrate": {"formula": "CdTe", "space_group": "F-43m", "lattice_lengths_A": [6.527, 6.527, 6.527], "face": "(110)", "cells_in_the_ending": 1, "outer_planes_before_relaxing": "CdTe, CdTe at 2.3 Å", "on_the_relaxed_bare_face": "each element's outermost atom lies at a depth of 0.0 Å for Te and 0.8 Å for Cd", "hse06_gap_eV": 1.29, "r2scan_rvv10_gap_without_spin_orbit_coupling_eV": 1.17, "spin_orbit_coupling_included": true, "bare_ionisation_energy_eV": 5.45, "bare_electron_affinity_eV": 4.16}, "film": {"formula": "GdNbO4", "space_group": "C2/c", "lattice_lengths_A": [7.089, 11.015, 5.095], "face": "(110)", "cells_in_the_ending": 1, "outer_planes_before_relaxing": "GdO, O at 0.5 Å, O at 0.8 Å, NbO at 1.4 Å", "on_the_relaxed_bare_face": "each element's outermost atom lies at a depth of 0.0 Å for O, 0.4 Å for Gd and 1.3 Å for Nb", "note": "The lattice lengths are the unstrained crystal's, and the bare levels the strained film's.", "hse06_gap_eV": 5.19, "r2scan_rvv10_gap_without_spin_orbit_coupling_eV": 4.12, "spin_orbit_coupling_included": true, "bare_ionisation_energy_eV": 6.15, "bare_electron_affinity_eV": 0.96}, "fit": "3 cells of GdNbO₄(110) on 3 of CdTe(110), with [1-12] along [001], in 90.4 Å² and 204 atoms; the film is strained by +0.2% and −3.5% in the plane and +1.5% along its normal", "values": {"valence_offset_eV": -1.9, "conduction_offset_eV": 2.0, "work_of_separation_J_per_m2": 0.45, "shortest_distance_across_A": 2.31, "interface_dipole_eV": -1.2, "alignment": "straddling (type I), with the lower conduction edge in CdTe and the higher valence edge in CdTe"}, "standard_errors": {}, "definitions": {"valence_offset_eV": "The film's valence edge less the substrate's.", "conduction_offset_eV": "The film's conduction edge less the substrate's.", "work_of_separation_J_per_m2": "The energy to part the interface into two relaxed slabs, with the film still strained.", "shortest_distance_across_A": "The shortest distance between an atom of the substrate and one of the film.", "interface_dipole_eV": "How far joining raises the film's levels against the substrate's, from where a common vacuum level puts them."}, "search": ["the learned potential PET-MAD, with D3's dispersion, relaxed 32 placings, and has a work of separation of 0.51 J/m² for this one", "CdTe ends, before relaxing and in one cell of its face, in CdTe, CdTe at 2.3 Å", "GdNbO₄ ends, before relaxing and in one cell of its face, in GdO, O at 0.5 Å, O at 0.8 Å, NbO at 1.4 Å", "the potential has no spin, and was given Y in place of Gd"], "other_endings": [], "bonding": "shortest distance across 2.31 Å (O–Cd, the film's atom first); contacts within 1.17 times their covalent radii and 0.7 Å of both atoms' shortest: O–Cd 2.2 per nm² at 2.31–2.32 Å, Gd–Te 3.3 per nm² at 3.11–3.67 Å, Gd–Cd 1.1 per nm² at 3.76 Å", "structure": {"cell_A": [[0.0, 6.527, 0.0], [-13.846, 0.0, 0.0], [0.0, 0.0, 56.0]], "symbols": "Cd Te Cd Te Cd Te Cd Te Cd Te Cd Te Cd Te Cd Te Cd Te Cd Te Cd Te Cd Te Cd Te Cd Te Cd Te Cd Te Cd Te Cd Te Cd Te Cd Te Cd Te Cd Te Cd Te Cd Te Cd Te Cd Te Cd Te Cd Te Cd Te Cd Te Gd O O O Nb O O Nb O O O Gd Gd O O O Nb O O Nb O O O Gd Gd O O O Nb O O Nb O O O Gd Gd O O O Nb O O Nb O O O Gd Gd O O O Nb O O Nb O O O Gd Gd O O O Nb O O Nb O O O Gd Gd O O O Nb O O Nb O O O Gd Gd O O O Nb O O Nb O O O Gd Gd O O O Nb O O Nb O O O Gd Gd O O O Nb O O Nb O O O Gd Gd O O O Nb O O Nb O O O Gd Gd O O O Nb O O Nb O O O Gd", "substrate_atoms": 60, "positions_from_the_learned_potential_A": [[-6.93, 3.73, 8.0], [-9.23, 5.04, 7.19], [-9.23, 6.46, 9.61], [-6.93, 1.58, 9.74], [-6.92, 3.26, 12.01], [-9.23, 4.9, 12.01], [-9.23, 6.53, 14.31], [-6.92, 1.63, 14.31], [-6.92, 3.26, 16.62], [-9.23, 4.9, 16.62], [-9.23, 0.0, 18.93], [-6.92, 1.63, 18.93], [-6.92, 3.26, 21.24], [-9.23, 4.9, 21.24], [-9.23, 0.0, 23.54], [-6.92, 1.63, 23.54], [-7.02, 3.44, 25.71], [-9.25, 5.11, 26.02], [-9.26, 0.36, 28.34], [-6.89, 1.78, 27.95], [-2.31, 3.73, 8.0], [-4.62, 5.04, 7.19], [-4.62, 6.46, 9.61], [-2.31, 1.58, 9.74], [-2.31, 3.26, 12.01], [-4.62, 4.9, 12.01], [-4.62, 6.53, 14.31], [-2.31, 1.63, 14.31], [-2.31, 3.26, 16.62], [-4.62, 4.9, 16.62], [-4.62, 0.0, 18.93], [-2.31, 1.63, 18.93], [-2.31, 3.26, 21.24], [-4.62, 4.9, 21.24], [-4.62, 0.0, 23.54], [-2.31, 1.63, 23.54], [-2.36, 3.18, 25.91], [-4.6, 4.88, 25.87], [-4.69, 0.04, 28.08], [-2.32, 1.58, 28.24], [-11.54, 3.73, 8.0], [-0.0, 5.04, 7.19], [-0.0, 6.46, 9.61], [-11.54, 1.58, 9.74], [-11.54, 3.26, 12.01], [0.0, 4.9, 12.01], [-13.85, 6.53, 14.31], [-11.54, 1.63, 14.31], [-11.54, 3.26, 16.62], [-13.85, 4.9, 16.62], [0.0, 0.0, 18.93], [-11.54, 1.63, 18.93], [-11.54, 3.26, 21.24], [0.0, 4.9, 21.24], [0.0, 0.0, 23.54], [-11.54, 1.63, 23.54], [-11.37, 3.28, 25.82], [-13.83, 4.75, 25.74], [-13.79, 0.48, 27.3], [-11.63, 1.89, 28.2], [-0.28, 5.43, 48.32], [-5.53, 3.2, 48.81], [-1.91, 3.93, 48.21], [-4.06, 5.55, 47.85], [-1.36, 2.25, 47.51], [-12.37, 5.99, 47.16], [-1.25, 5.95, 46.52], [-2.97, 5.17, 46.33], [-4.92, 4.08, 45.9], [-2.38, 3.58, 45.46], [-3.7, 6.32, 45.08], [-13.32, 6.44, 45.04], [-0.78, 3.24, 43.81], [-1.18, 5.51, 43.8], [-11.75, 6.09, 43.37], [-4.56, 3.38, 43.06], [-1.97, 0.09, 42.55], [-3.67, 5.91, 42.3], [-1.76, 3.76, 41.77], [-3.45, 3.05, 41.52], [-0.86, 6.29, 41.01], [-12.14, 5.75, 40.71], [-4.27, 4.15, 40.26], [-0.06, 4.25, 40.24], [-1.34, 1.05, 38.98], [-1.74, 3.33, 38.96], [-3.1, 6.08, 38.51], [-0.53, 5.54, 38.2], [-2.55, 4.42, 37.69], [-4.25, 3.72, 37.45], [-11.57, 5.92, 36.91], [-13.26, 5.22, 36.66], [-1.44, 4.1, 36.15], [-3.49, 5.74, 35.85], [-0.22, 6.32, 35.42], [-5.22, 4.23, 35.43], [-1.92, 5.39, 34.18], [-11.55, 5.53, 34.15], [-3.65, 3.91, 33.76], [-1.09, 3.4, 33.38], [-3.1, 2.28, 32.95], [-0.18, 5.89, 32.69], [-2.9, 5.88, 32.06], [-4.66, 5.28, 31.74], [-2.01, 1.99, 31.46], [-4.2, 3.63, 31.04], [-0.56, 4.33, 30.42], [-1.17, 6.49, 30.84], [-4.9, 1.08, 48.32], [-10.15, 5.38, 48.81], [-6.53, 6.11, 48.21], [-8.67, 1.2, 47.85], [-5.98, 4.43, 47.51], [-3.14, 1.64, 47.16], [-5.87, 1.6, 46.52], [-7.58, 0.82, 46.33], [-9.53, 6.26, 45.9], [-6.99, 5.75, 45.46], [-8.32, 1.97, 45.08], [-4.09, 2.09, 45.04], [-5.39, 5.42, 43.81], [-5.79, 1.16, 43.8], [-2.52, 1.74, 43.37], [-9.18, 5.56, 43.06], [-6.59, 2.26, 42.55], [-8.29, 1.56, 42.3], [-6.37, 5.94, 41.77], [-8.07, 5.23, 41.52], [-5.48, 1.94, 41.01], [-2.91, 1.4, 40.71], [-8.88, 6.32, 40.26], [-4.67, 6.43, 40.24], [-5.95, 3.23, 38.98], [-6.35, 5.51, 38.96], [-7.71, 1.72, 38.51], [-5.14, 1.19, 38.2], [-7.17, 0.07, 37.69], [-8.87, 5.9, 37.45], [-2.34, 1.57, 36.91], [-4.03, 0.87, 36.66], [-6.05, 6.28, 36.15], [-8.1, 1.39, 35.85], [-4.81, 1.95, 35.39], [-9.86, 6.43, 35.4], [-6.54, 1.01, 34.16], [-2.32, 1.14, 34.18], [-8.29, 6.09, 33.66], [-5.72, 5.53, 33.36], [-7.68, 4.42, 32.97], [-4.8, 1.49, 32.64], [-7.52, 1.45, 32.03], [-9.31, 0.87, 31.67], [-6.71, 4.18, 31.39], [-8.97, 5.94, 30.4], [-5.09, 6.44, 30.33], [-5.84, 2.15, 30.83], [-9.51, 3.25, 48.32], [-0.92, 1.03, 48.81], [-11.14, 1.75, 48.21], [-13.29, 3.38, 47.85], [-10.59, 0.08, 47.51], [-7.75, 3.81, 47.16], [-10.48, 3.77, 46.52], [-12.2, 3.0, 46.33], [-0.3, 1.91, 45.9], [-11.61, 1.4, 45.46], [-12.93, 4.15, 45.08], [-8.7, 4.26, 45.04], [-10.01, 1.06, 43.81], [-10.41, 3.34, 43.8], [-7.13, 3.91, 43.37], [-13.79, 1.2, 43.06], [-11.21, 4.44, 42.55], [-12.9, 3.74, 42.3], [-10.99, 1.58, 41.77], [-12.68, 0.88, 41.52], [-10.09, 4.11, 41.01], [-7.52, 3.58, 40.71], [-13.5, 1.97, 40.26], [-9.29, 2.08, 40.24], [-10.57, 5.4, 38.98], [-10.97, 1.16, 38.96], [-12.33, 3.9, 38.51], [-9.76, 3.37, 38.2], [-11.78, 2.25, 37.69], [-13.48, 1.55, 37.45], [-6.95, 3.75, 36.91], [-8.65, 3.04, 36.66], [-10.67, 1.92, 36.15], [-12.72, 3.56, 35.85], [-9.4, 4.14, 35.37], [-0.61, 2.07, 35.42], [-11.16, 3.25, 34.14], [-6.91, 3.27, 34.17], [-12.84, 1.73, 33.82], [-10.3, 1.27, 33.3], [-12.34, 0.15, 32.92], [-9.43, 3.87, 32.58], [-12.15, 3.7, 32.05], [-0.09, 3.12, 31.73], [-11.21, 6.3, 31.43], [-13.38, 1.41, 31.12], [-9.7, 2.18, 30.49], [-10.48, 4.27, 30.75]], "relaxed_positions_A": [[-6.93, 3.73, 8.0], [-9.23, 5.04, 7.19], [-9.23, 6.46, 9.61], [-6.93, 1.58, 9.74], [-6.92, 3.26, 12.01], [-9.23, 4.9, 12.01], [-9.23, 6.53, 14.31], [-6.92, 1.63, 14.31], [-6.92, 3.26, 16.62], [-9.23, 4.9, 16.62], [-9.23, 0.0, 18.93], [-6.92, 1.63, 18.93], [-6.92, 3.26, 21.24], [-9.23, 4.9, 21.24], [-9.23, 0.0, 23.54], [-6.92, 1.63, 23.54], [-7.04, 3.45, 25.69], [-9.28, 5.09, 26.02], [-9.25, 0.37, 28.39], [-6.92, 1.79, 27.94], [-2.31, 3.73, 8.0], [-4.62, 5.04, 7.19], [-4.62, 6.46, 9.61], [-2.31, 1.58, 9.74], [-2.31, 3.26, 12.01], [-4.62, 4.9, 12.01], [-4.62, 6.53, 14.31], [-2.31, 1.63, 14.31], [-2.31, 3.26, 16.62], [-4.62, 4.9, 16.62], [-4.62, 0.0, 18.93], [-2.31, 1.63, 18.93], [-2.31, 3.26, 21.24], [-4.62, 4.9, 21.24], [-4.62, 0.0, 23.54], [-2.31, 1.63, 23.54], [-2.37, 3.2, 25.89], [-4.62, 4.88, 25.86], [-4.7, 0.07, 28.06], [-2.36, 1.65, 28.25], [-11.54, 3.73, 8.0], [-0.0, 5.04, 7.19], [-0.0, 6.46, 9.61], [-11.54, 1.58, 9.74], [-11.54, 3.26, 12.01], [0.0, 4.9, 12.01], [-13.85, 6.53, 14.31], [-11.54, 1.63, 14.31], [-11.54, 3.26, 16.62], [-13.85, 4.9, 16.62], [0.0, 0.0, 18.93], [-11.54, 1.63, 18.93], [-11.54, 3.26, 21.24], [0.0, 4.9, 21.24], [0.0, 0.0, 23.54], [-11.54, 1.63, 23.54], [-11.37, 3.23, 25.85], [-13.83, 4.76, 25.75], [-13.87, 0.5, 27.28], [-11.67, 1.84, 28.24], [-0.29, 5.45, 48.4], [-5.54, 3.23, 48.89], [-1.92, 3.95, 48.29], [-4.06, 5.57, 47.93], [-1.36, 2.27, 47.59], [-12.37, 6.01, 47.24], [-1.26, 5.97, 46.6], [-2.97, 5.2, 46.41], [-4.92, 4.11, 45.98], [-2.38, 3.6, 45.54], [-3.71, 6.34, 45.16], [-13.32, 6.46, 45.12], [-0.78, 3.26, 43.89], [-1.18, 5.54, 43.88], [-11.75, 6.11, 43.45], [-4.57, 3.4, 43.14], [-1.98, 0.11, 42.63], [-3.68, 5.94, 42.38], [-1.76, 3.78, 41.85], [-3.46, 3.08, 41.6], [-0.86, 6.31, 41.09], [-12.14, 5.78, 40.79], [-4.27, 4.17, 40.34], [-0.06, 4.28, 40.32], [-1.34, 1.07, 39.06], [-1.74, 3.36, 39.04], [-3.1, 6.1, 38.59], [-0.53, 5.56, 38.28], [-2.56, 4.45, 37.77], [-4.25, 3.75, 37.53], [-11.57, 5.95, 36.99], [-13.26, 5.24, 36.75], [-1.44, 4.12, 36.24], [-3.49, 5.76, 35.93], [-0.19, 6.33, 35.48], [-5.22, 4.25, 35.47], [-1.92, 5.41, 34.22], [-11.57, 5.55, 34.19], [-3.64, 3.91, 33.8], [-1.08, 3.41, 33.42], [-3.1, 2.29, 32.96], [-0.17, 5.88, 32.72], [-2.89, 5.89, 32.09], [-4.65, 5.29, 31.77], [-1.97, 1.99, 31.48], [-4.15, 3.61, 31.13], [-0.52, 4.28, 30.45], [-1.15, 6.46, 30.82], [-4.9, 1.1, 48.4], [-10.15, 5.4, 48.89], [-6.53, 6.13, 48.29], [-8.68, 1.22, 47.93], [-5.98, 4.45, 47.59], [-3.14, 1.66, 47.24], [-5.87, 1.62, 46.6], [-7.59, 0.84, 46.41], [-9.53, 6.28, 45.98], [-6.99, 5.78, 45.54], [-8.32, 1.99, 45.16], [-4.09, 2.11, 45.12], [-5.4, 5.44, 43.89], [-5.8, 1.19, 43.88], [-2.52, 1.76, 43.45], [-9.18, 5.58, 43.14], [-6.59, 2.29, 42.63], [-8.29, 1.58, 42.38], [-6.38, 5.96, 41.85], [-8.07, 5.25, 41.6], [-5.48, 1.96, 41.09], [-2.91, 1.43, 40.79], [-8.88, 6.35, 40.34], [-4.67, 6.45, 40.32], [-5.95, 3.25, 39.06], [-6.35, 5.53, 39.04], [-7.71, 1.75, 38.59], [-5.14, 1.21, 38.28], [-7.17, 0.1, 37.77], [-8.87, 5.92, 37.53], [-2.34, 1.59, 36.99], [-4.03, 0.89, 36.75], [-6.06, 6.3, 36.24], [-8.1, 1.41, 35.93], [-4.8, 1.97, 35.45], [-9.86, 6.45, 35.43], [-6.54, 1.03, 34.2], [-2.34, 1.16, 34.21], [-8.29, 6.09, 33.67], [-5.71, 5.54, 33.39], [-7.67, 4.43, 32.96], [-4.77, 1.46, 32.67], [-7.51, 1.49, 32.07], [-9.29, 0.87, 31.71], [-6.68, 4.21, 31.39], [-8.93, 5.93, 30.47], [-5.06, 6.41, 30.33], [-5.82, 2.14, 30.82], [-9.52, 3.28, 48.4], [-0.92, 1.05, 48.89], [-11.15, 1.78, 48.29], [-13.29, 3.4, 47.93], [-10.6, 0.1, 47.59], [-7.76, 3.84, 47.24], [-10.49, 3.8, 46.6], [-12.2, 3.02, 46.41], [-0.3, 1.93, 45.98], [-11.61, 1.43, 45.54], [-12.94, 4.17, 45.16], [-8.7, 4.29, 45.12], [-10.01, 1.09, 43.89], [-10.41, 3.36, 43.88], [-7.14, 3.94, 43.45], [-13.8, 1.23, 43.14], [-11.21, 4.46, 42.63], [-12.91, 3.76, 42.38], [-10.99, 1.61, 41.85], [-12.69, 0.9, 41.6], [-10.09, 4.14, 41.09], [-7.53, 3.6, 40.79], [-13.5, 1.99, 40.34], [-9.29, 2.1, 40.32], [-10.57, 5.43, 39.06], [-10.97, 1.18, 39.04], [-12.33, 3.92, 38.59], [-9.76, 3.39, 38.28], [-11.79, 2.27, 37.77], [-13.49, 1.57, 37.53], [-6.95, 3.77, 36.99], [-8.65, 3.06, 36.75], [-10.67, 1.95, 36.24], [-12.72, 3.59, 35.93], [-9.38, 4.15, 35.43], [-0.62, 2.09, 35.46], [-11.15, 3.27, 34.18], [-6.94, 3.3, 34.21], [-12.84, 1.75, 33.84], [-10.29, 1.27, 33.35], [-12.33, 0.17, 32.94], [-9.42, 3.87, 32.59], [-12.14, 3.71, 32.08], [-0.08, 3.11, 31.77], [-11.19, 6.33, 31.46], [-13.34, 1.39, 31.17], [-9.67, 2.16, 30.5], [-10.49, 4.27, 30.72]], "largest_force_eV_per_A": 0.059}, "run_times": ["structure search with the learned potential PET-MAD and D3 (204 atoms): 394 s on 16 vCPUs (AMD EPYC).", "r²SCAN+rVV10 potentials and edges of a bulk crystal in our DFT code (2 atoms): 4 s on 16 vCPUs (AMD EPYC).", "HSE06 band edges of a bulk crystal in our DFT code (2 atoms): 9 s on 16 vCPUs (AMD EPYC).", "r²SCAN+rVV10 potentials and edges of a bulk crystal in our DFT code (12 atoms): 18 s on 16 vCPUs (AMD EPYC).", "HSE06 band edges of a bulk crystal in our DFT code (12 atoms): 48 s on 16 vCPUs (AMD EPYC).", "r²SCAN+rVV10 relaxation of a slab in our DFT code (204 atoms): 4,393 s on 60 vCPUs (Intel Xeon).", "r²SCAN+rVV10 single point of a slab in our DFT code (204 atoms): 584 s on 60 vCPUs (AMD EPYC).", "r²SCAN+rVV10 relaxation of a slab in our DFT code (60 atoms): 48 s on 16 vCPUs (AMD EPYC).", "r²SCAN+rVV10 single point of a slab in our DFT code (60 atoms): 69 s on 16 vCPUs (Intel Xeon).", "r²SCAN+rVV10 relaxation of a slab in our DFT code (144 atoms): 583 s on 16 vCPUs (AMD EPYC).", "r²SCAN+rVV10 single point of a slab in our DFT code (144 atoms): 357 s on 16 vCPUs (Intel Xeon)."]}